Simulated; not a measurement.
{"formula": "Sc8IrCu2", "space_group": "C2/m", "property": "magnetic ground state among collinear orders", "method": {"name": "r²SCAN", "program": "dft", "known_error": "On metals with no moment on V to Ni or in an f shell in our tests, it told rightly whether a magnet has a net moment or is an antiferromagnet in 4 of 7, gave moments to 7 of 18 that have no magnetic order, and made weak magnets' moments several times too large. Its competing phases and elements may have used any of our builds. Put on one zero, their energies agreed within 0.13 meV per atom in nine of ten, but about one magnetic run in fifty ended in another state."}, "notes": ["The moments are spins alone, and a site's is that within a sphere whose radius is about 0.4 of its atom's shortest bond.", "A label such as Sc1 counts that element's sites, in the structure's order.", "The values with spin–orbit coupling rest on a further run, with no atom moved and the spins started along c. All the others leave it out."], "caution": "Some of these results are doubtful; see the notes after them.", "structure": {"cell": {"a": 15.841, "b": 4.745, "c": 6.261, "beta": 108.93}, "sites": [["Sc", "4i", 0.0939, 0, 0.4474], ["Sc", "4i", 0.1691, 0, 0.9756], ["Sc", "4i", 0.3052, 0, 0.6908], ["Sc", "4i", 0.4695, 0, 0.21], ["Ir", "2a", 0, 0, 0], ["Cu", "4i", 0.3184, 0, 0.2938]], "relaxed_in": "r²SCAN", "starting_structure": "a guess, made by putting other elements into a known structure and scaling its cell"}, "values": {"magnetic_order": "antiferromagnetic", "kind_of_order_is_decided_in_this_method": false, "net_moment_μB_per_formula_unit": 0.0, "site_moments_μB": {"Sc1": [0.15, -0.15], "Sc4": [0.07, -0.07]}, "with_spin_orbit": {"sizes_of_spin_moments_μB": {"Sc": {"from": 0.01, "to": 0.15}}}, "without_it_on_the_same_k_points": {"sizes_of_spin_moments_μB": {"Sc": {"from": 0.01, "to": 0.15}}}, "list_of_orders": [{"order": "the ground state's order (spins opposed in all of the Sc1–Sc1 pairs at 5.42 Å)", "energy_meV_per_magnetic_atom": -0.4}, {"order": "parallel spins (0.1 μB on Sc)", "energy_meV_per_magnetic_atom": 0}, {"order": "no moments", "energy_meV_per_magnetic_atom": 10.1}]}, "ground_state": {"method": "r²SCAN", "program": "dft", "energy_above_hull_meV_per_atom": 1}, "notes_on_the_results": {"notes": ["By their coarse meshes of k-points, the list's energies can be several meV off.", "The magnetic order is undecided, since the lowest states are too close to rank with confidence. One of them has a net moment of 0.7 μB per formula unit, and the values are for another. Spins are parallel out to 5.33 Å, and opposed in all of the Sc1–Sc1 pairs at 5.42 Å and in none at 5.75 Å. Only some starts reach its moments, and DFT often gives such a metal moments that the real one lacks, so this one's may not be real.", "This is the lowest state found from 13 collinear starts. The list's distances and energies, per magnetic atom, are from rougher runs with fewer k-points, on the structure relaxed from parallel spins. With the full k-points, and relaxed only where that promised a gain, this state lies 0.7 meV per magnetic atom below parallel spins. Relaxing this order promised next to no gain, so its structure is the one to which the parallel start relaxed. The atoms that count as magnetic here are 1/4 of the Sc."]}}